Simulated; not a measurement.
{"material": "Pca2₁ HfO₂(210) on P6₃/mmc MgMoN₂(0001)", "family": "junctions of semiconductors and insulators", "design": {"substrate": "MgMoN2", "film": "HfO2 Pca2_1", "fit": 1}, "method": "One abrupt interface between two stoichiometric slabs in vacuum, at 0 K, with the film strained to the substrate. Indices are on the axes of each space group's standard setting. Each crystal was relaxed beforehand in r²SCAN+rVV10 in VASP. The learned potential PET-MAD ranked its faces and endings, and with D3 chose the arrangement, and but for magnetic metals and some other magnets set the film's thinning and inner displacements and each slab's far face, which DFT holds as they are. r²SCAN+rVV10 in our DFT code (PAW, 480 eV, dipole correction) relaxed up to 6 Å on each side of the interface, and the same atoms of each slab alone, for up to three pairs of endings. The values are those of the pair with the highest work of separation less the cost of its two cuts, which is the potential's less what the bare slabs gain in DFT. Band edges are those of the unstrained bulk crystals in HSE06, plus any spin–orbit shift from r²SCAN in VASP, lined up by the atoms' potentials in each slab's middle, and followed to the interface along any field there.", "check_against_measurements": {"summary": "The valence offsets were compared with published measurements on 103 pairs, whatever face was measured, and the conduction offsets on 40, many of them derived from measured gaps. They were 0.91 and 0.93 eV off (root mean square). Half of the valence offsets were within 0.38 eV, but 19 missed by over 1 eV, and the worst by 3.9 eV. Sorted afterwards, those with a face that is said to be made neutral by a partly filled plane, or with a warning of a field, did no better than predicting no change, and those with a gap of over 6 eV were about 1.2 eV off. The work and the dipole are unchecked. About a fifth of the library was added after this comparison: most of its magnets, ordered alloys and semimetals, every crystal of over 24 atoms, and those with Pr, Nd or a noble gas.", "properties": {"valence offset": {"bar": "missed, with a mean error in a change of 0.92 eV, against a bar of 0.35 and 1.76 for predicting no change", "least_change_taken_as_resolved": "0.95 eV"}, "conduction offset": {"bar": "missed, with a mean error in a change of 0.70 eV, against a bar of 0.35 and 1.42 for predicting no change", "least_change_taken_as_resolved": "0.95 eV"}}}, "warnings": ["Nothing tests how far the two crystals would react in time, or whether this interface could be grown. Other faces, endings or oxygen contents can give very different values."], "caution": "Some of these results are doubtful; see the notes after them.", "substrate": {"formula": "MgMoN2", "space_group": "P6_3/mmc", "lattice_lengths_A": [2.906, 2.906, 10.504], "face": "(0001)", "cells_in_the_ending": 2, "outer_planes_before_relaxing": "Mg, N₂ at 1.3 Å, Mo₂ at 2.6 Å", "on_the_relaxed_bare_face": "each element's outermost atom lies at a depth of 0.0 Å for Mg, 1.1 Å for N and 2.4 Å for Mo", "hse06_gap_eV": 1.28, "r2scan_rvv10_gap_without_spin_orbit_coupling_eV": 0.87, "spin_orbit_coupling_included": true, "bare_ionisation_energy_eV": 3.1, "bare_electron_affinity_eV": 1.82}, "film": {"formula": "HfO2", "space_group": "Pca2_1", "lattice_lengths_A": [5.223, 5.015, 5.037], "face": "(210)", "cells_in_the_ending": 1, "outer_planes_before_relaxing": "HfO, HfO at 0.3 Å, O₃ at 0.7 Å, O₂ at 1.1 Å", "on_the_relaxed_bare_face": "each element's outermost atom lies at a depth of 0.0 Å for O and 0.6 Å for Hf", "note": "The lattice lengths are the unstrained crystal's, and the bare levels the strained film's.", "hse06_gap_eV": 6.04, "r2scan_rvv10_gap_without_spin_orbit_coupling_eV": 4.95, "spin_orbit_coupling_included": true, "bare_ionisation_energy_eV": 7.8, "bare_electron_affinity_eV": 1.76}, "fit": "1 cell of HfO₂(210) on 8 of MgMoN₂(0001), with [001] along [1-100], in 58.5 Å² and 256 atoms; the film is strained by +2.8% and −0.1% in the plane and −0.8% along its normal", "values": {"valence_offset_eV": -4.27, "conduction_offset_eV": 0.49, "work_of_separation_J_per_m2": 3.15, "shortest_distance_across_A": 1.91, "interface_dipole_eV": 0.42, "alignment": "straddling (type I), with the lower conduction edge in MgMoN₂ and the higher valence edge in MgMoN₂"}, "standard_errors": {}, "definitions": {"valence_offset_eV": "The film's valence edge less the substrate's.", "conduction_offset_eV": "The film's conduction edge less the substrate's.", "work_of_separation_J_per_m2": "The energy to part the interface into two relaxed slabs, with the film still strained.", "shortest_distance_across_A": "The shortest distance between an atom of the substrate and one of the film.", "interface_dipole_eV": "How far joining raises the film's levels against the substrate's, from where a common vacuum level puts them."}, "search": ["the learned potential PET-MAD, with D3's dispersion, relaxed 32 placings, and has a work of separation of 3.44 J/m² for this one", "MgMoN₂(0001) is made neutral by a partly filled outer plane, and ends, before relaxing and in 2 cells of its face, in Mg, N₂ at 1.3 Å, Mo₂ at 2.6 Å", "HfO₂ ends, before relaxing and in one cell of its face, in HfO, HfO at 0.3 Å, O₃ at 0.7 Å, O₂ at 1.1 Å"], "other_endings": [], "bonding": "shortest distance across 1.91 Å (O–Mg, the film's atom first); contacts within 1.17 times their covalent radii and 0.7 Å of both atoms' shortest: O–Mg 17.1 per nm² at 1.91–2.18 Å, Hf–N 10.3 per nm² at 2.18–2.61 Å", "structure": {"cell_A": [[0.0, 5.034, 0.0], [-11.625, 0.0, 0.0], [0.0, 0.0, 57.6]], "symbols": "Mg N N Mo Mo N N Mg Mg N N Mo Mo N N Mg Mg N N Mo Mo N N Mg Mg N N Mo Mo N N Mg Mg N N Mo Mo N N Mg Mg N N Mo Mo N N Mg Mg N N Mo Mo N N Mg Mg N N Mo Mo N N Mg Mg N N Mo Mo N N Mg Mg N N Mo Mo N N Mg Mg N N Mo Mo N N Mg Mg N N Mo Mo N N Mg Mg N N Mo Mo N N Mg Mg N N Mo Mo N N Mg Mg N N Mo Mo N N Mg Mg N N Mo Mo N N Mg Mg N N Mo Mo N N Mg Mg N N Mo Mo N N Mg Mg N N Mo Mo N N Mg Mg N N Mo Mo N N Mg O Hf Hf O O O O O O Hf Hf O O Hf Hf O O O O O O Hf Hf O O Hf Hf O O O O O O Hf Hf O O Hf Hf O O O O O O Hf Hf O O Hf Hf O O O O O O Hf Hf O O Hf Hf O O O O O O Hf Hf O O Hf Hf O O O O O O Hf Hf O O Hf Hf O O O O O O Hf Hf O", "substrate_atoms": 160, "positions_from_the_learned_potential_A": [[-8.71, 0.04, 6.51], [-7.26, 4.21, 7.69], [-8.72, 1.66, 7.75], [-7.26, 0.85, 8.99], [-8.72, 3.34, 8.93], [-7.26, 4.18, 10.23], [-8.72, 1.69, 10.27], [-8.72, 5.03, 11.57], [-7.26, 2.52, 11.57], [-7.27, 0.84, 12.91], [-8.72, 3.36, 12.91], [-7.27, 4.19, 14.2], [-8.72, 1.68, 14.2], [-7.27, 0.84, 15.5], [-8.72, 3.36, 15.5], [-8.72, -0.0, 16.83], [-7.27, 2.52, 16.83], [-7.27, 4.19, 18.16], [-8.72, 1.68, 18.16], [-7.27, 0.84, 19.46], [-8.72, 3.36, 19.46], [-7.27, 4.19, 20.75], [-8.72, 1.68, 20.75], [-8.72, -0.0, 22.08], [-7.27, 2.52, 22.08], [-7.27, 0.84, 23.42], [-8.72, 3.36, 23.42], [-7.27, 4.19, 24.71], [-8.72, 1.68, 24.71], [-7.27, 0.84, 26.0], [-8.72, 3.36, 26.0], [-8.72, 0.0, 27.33], [-7.27, 2.52, 27.33], [-7.27, 4.19, 28.67], [-8.72, 1.69, 28.65], [-7.27, 0.84, 29.93], [-8.73, 3.36, 29.96], [-7.27, 4.28, 31.25], [-8.71, 1.72, 31.17], [-7.11, 2.63, 32.34], [-5.81, 0.04, 6.51], [-4.36, 4.21, 7.69], [-5.81, 1.66, 7.75], [-4.36, 0.85, 8.99], [-5.81, 3.34, 8.93], [-4.36, 4.18, 10.23], [-5.81, 1.69, 10.27], [-5.81, 5.03, 11.57], [-4.36, 2.52, 11.57], [-4.36, 0.84, 12.91], [-5.81, 3.36, 12.91], [-4.36, 4.19, 14.2], [-5.81, 1.68, 14.2], [-4.36, 0.84, 15.5], [-5.81, 3.36, 15.5], [-5.81, -0.0, 16.83], [-4.36, 2.52, 16.83], [-4.36, 4.19, 18.16], [-5.81, 1.68, 18.16], [-4.36, 0.84, 19.46], [-5.81, 3.36, 19.46], [-4.36, 4.19, 20.75], [-5.81, 1.68, 20.75], [-5.81, -0.0, 22.08], [-4.36, 2.52, 22.08], [-4.36, 0.84, 23.42], [-5.81, 3.36, 23.42], [-4.36, 4.19, 24.71], [-5.81, 1.68, 24.71], [-4.36, 0.84, 26.0], [-5.81, 3.36, 26.0], [-5.81, 0.0, 27.33], [-4.37, 2.52, 27.33], [-4.36, 4.19, 28.68], [-5.81, 1.68, 28.67], [-4.35, 0.82, 29.96], [-5.81, 3.36, 29.96], [-4.4, 4.19, 31.3], [-5.77, 1.62, 31.25], [-3.28, 2.92, 32.73], [-2.9, 0.04, 6.51], [-1.45, 4.21, 7.69], [-2.9, 1.66, 7.75], [-1.45, 0.85, 8.99], [-2.91, 3.34, 8.93], [-1.45, 4.18, 10.23], [-2.91, 1.69, 10.27], [-2.9, 5.03, 11.57], [-1.45, 2.52, 11.57], [-1.45, 0.84, 12.91], [-2.91, 3.36, 12.91], [-1.45, 4.19, 14.2], [-2.91, 1.68, 14.2], [-1.45, 0.84, 15.5], [-2.91, 3.36, 15.5], [-2.91, -0.0, 16.83], [-1.45, 2.52, 16.83], [-1.45, 4.19, 18.16], [-2.91, 1.68, 18.16], [-1.45, 0.84, 19.46], [-2.91, 3.36, 19.46], [-1.45, 4.19, 20.75], [-2.91, 1.68, 20.75], [-2.91, -0.0, 22.08], [-1.45, 2.52, 22.08], [-1.45, 0.84, 23.42], [-2.91, 3.36, 23.42], [-1.45, 4.19, 24.71], [-2.91, 1.68, 24.71], [-1.45, 0.84, 26.0], [-2.91, 3.36, 26.0], [-2.91, 5.03, 27.32], [-1.46, 2.52, 27.31], [-1.46, 4.18, 28.62], [-2.93, 1.67, 28.62], [-1.46, 0.83, 29.86], [-2.91, 3.33, 29.94], [-1.45, 4.13, 31.19], [-2.88, 1.63, 31.14], [-1.16, 0.63, 32.4], [-11.62, 0.04, 6.51], [-10.17, 4.21, 7.69], [-11.62, 1.66, 7.75], [-10.17, 0.85, 8.99], [-11.62, 3.34, 8.93], [-10.17, 4.18, 10.23], [-11.62, 1.69, 10.27], [-11.62, 5.03, 11.57], [-10.17, 2.52, 11.57], [-10.17, 0.84, 12.91], [0.0, 3.36, 12.91], [-10.17, 4.19, 14.2], [0.0, 1.68, 14.2], [-10.17, 0.84, 15.5], [0.0, 3.36, 15.5], [0.0, 0.0, 16.83], [-10.17, 2.52, 16.83], [-10.17, 4.19, 18.16], [0.0, 1.68, 18.16], [-10.17, 0.84, 19.46], [0.0, 3.36, 19.46], [-10.17, 4.19, 20.75], [0.0, 1.68, 20.75], [0.0, 0.0, 22.08], [-10.17, 2.52, 22.08], [-10.17, 0.84, 23.42], [0.0, 3.36, 23.42], [-10.17, 4.19, 24.71], [0.0, 1.68, 24.71], [-10.17, 0.84, 26.0], [0.0, 3.36, 26.0], [-11.62, 0.0, 27.31], [-10.17, 2.52, 27.32], [-10.17, 4.21, 28.67], [-11.61, 1.69, 28.63], [-10.18, 0.86, 29.96], [-0.01, 3.36, 29.93], [-10.24, 4.18, 31.3], [-11.61, 1.72, 31.2], [-8.98, 0.31, 32.65], [-4.2, 4.47, 51.09], [-5.56, 3.33, 50.27], [-11.44, 0.21, 50.42], [-9.87, 4.25, 51.07], [-1.45, 4.04, 50.34], [-1.55, 1.46, 50.15], [-7.22, 4.44, 50.15], [-7.24, 1.95, 50.06], [-10.66, 1.96, 49.76], [-8.9, 3.1, 49.74], [-3.08, 0.24, 49.62], [-4.37, 1.94, 49.42], [-11.23, 4.47, 48.62], [-0.98, 2.78, 48.74], [-6.99, 0.54, 48.46], [-5.07, 4.41, 48.59], [-8.64, 4.24, 48.07], [-8.67, 1.7, 47.84], [-2.51, 4.06, 47.94], [-2.54, 1.54, 47.73], [-6.17, 2.18, 47.42], [-4.22, 2.78, 47.41], [-10.22, 0.41, 47.1], [-11.45, 2.1, 47.14], [-6.77, 4.7, 46.43], [-7.91, 2.95, 46.35], [-2.27, 0.32, 46.07], [-0.36, 4.66, 46.07], [-4.04, 4.13, 45.77], [-4.12, 1.6, 45.6], [-9.52, 4.11, 45.6], [-9.61, 1.61, 45.43], [-1.66, 2.15, 45.14], [-11.34, 2.86, 45.14], [-5.67, 0.35, 44.84], [-6.85, 2.12, 44.83], [-2.23, 4.65, 44.07], [-3.39, 2.87, 44.06], [-9.34, 0.34, 43.77], [-7.42, 4.66, 43.77], [-11.09, 4.13, 43.47], [-11.18, 1.6, 43.31], [-4.95, 4.11, 43.31], [-5.04, 1.61, 43.14], [-8.71, 2.15, 42.85], [-6.77, 2.86, 42.84], [-1.09, 0.35, 42.55], [-2.28, 2.12, 42.53], [-9.28, 4.65, 41.78], [-10.44, 2.87, 41.77], [-4.77, 0.34, 41.47], [-2.84, 4.66, 41.47], [-6.52, 4.13, 41.18], [-6.6, 1.6, 41.01], [-0.37, 4.11, 41.01], [-0.46, 1.61, 40.84], [-4.13, 2.15, 40.55], [-2.2, 2.86, 40.54], [-8.15, 0.35, 40.25], [-9.33, 2.12, 40.23], [-4.71, 4.65, 39.48], [-5.87, 2.87, 39.47], [-0.2, 0.34, 39.17], [-9.9, 4.66, 39.17], [-1.94, 4.13, 38.88], [-2.03, 1.6, 38.71], [-7.43, 4.11, 38.71], [-7.6, 1.62, 38.53], [-11.19, 2.06, 38.23], [-9.33, 2.89, 38.25], [-3.64, 0.46, 37.98], [-4.91, 2.11, 37.88], [-11.48, 4.34, 37.08], [-1.33, 2.9, 37.19], [-7.24, 0.36, 37.01], [-5.36, 4.66, 36.7], [-8.64, 4.0, 36.44], [-9.19, 1.48, 36.38], [-2.62, 4.45, 36.47], [-3.13, 1.95, 36.26], [-6.65, 2.01, 35.94], [-4.89, 2.95, 35.66], [-10.7, 0.31, 35.5], [-0.64, 1.56, 35.81], [-6.55, 3.71, 34.03], [-8.35, 2.62, 34.86], [-2.48, 0.69, 34.85], [-0.67, 4.63, 34.05], [-3.87, 4.24, 34.12], [-4.37, 1.63, 33.98], [-9.69, 4.08, 34.06], [-10.14, 1.65, 33.87], [-1.62, 2.11, 33.51], [-11.33, 3.09, 32.97], [-5.52, 0.17, 33.0], [-7.44, 1.19, 33.6]], "relaxed_positions_A": [[-8.71, 0.04, 6.51], [-7.26, 4.21, 7.69], [-8.72, 1.66, 7.75], [-7.26, 0.85, 8.99], [-8.72, 3.34, 8.93], [-7.26, 4.18, 10.23], [-8.72, 1.69, 10.27], [-8.72, 5.03, 11.57], [-7.26, 2.52, 11.57], [-7.27, 0.84, 12.91], [-8.72, 3.36, 12.91], [-7.27, 4.19, 14.2], [-8.72, 1.68, 14.2], [-7.27, 0.84, 15.5], [-8.72, 3.36, 15.5], [-8.72, 0.0, 16.83], [-7.27, 2.52, 16.83], [-7.27, 4.19, 18.16], [-8.72, 1.68, 18.16], [-7.27, 0.84, 19.46], [-8.72, 3.36, 19.46], [-7.27, 4.19, 20.75], [-8.72, 1.68, 20.75], [-8.72, 0.0, 22.08], [-7.27, 2.52, 22.08], [-7.27, 0.84, 23.42], [-8.72, 3.36, 23.42], [-7.27, 4.19, 24.71], [-8.72, 1.68, 24.71], [-7.27, 0.84, 26.0], [-8.72, 3.36, 26.0], [-8.72, 0.01, 27.35], [-7.26, 2.52, 27.35], [-7.26, 4.2, 28.7], [-8.72, 1.7, 28.68], [-7.26, 0.85, 29.97], [-8.73, 3.37, 30.0], [-7.24, 4.28, 31.31], [-8.71, 1.72, 31.2], [-7.15, 2.6, 32.37], [-5.81, 0.04, 6.51], [-4.36, 4.21, 7.69], [-5.81, 1.66, 7.75], [-4.36, 0.85, 8.99], [-5.81, 3.34, 8.93], [-4.36, 4.18, 10.23], [-5.81, 1.69, 10.27], [-5.81, 5.03, 11.57], [-4.36, 2.52, 11.57], [-4.36, 0.84, 12.91], [-5.81, 3.36, 12.91], [-4.36, 4.19, 14.2], [-5.81, 1.68, 14.2], [-4.36, 0.84, 15.5], [-5.81, 3.36, 15.5], [-5.81, 0.0, 16.83], [-4.36, 2.52, 16.83], [-4.36, 4.19, 18.16], [-5.81, 1.68, 18.16], [-4.36, 0.84, 19.46], [-5.81, 3.36, 19.46], [-4.36, 4.19, 20.75], [-5.81, 1.68, 20.75], [-5.81, 0.0, 22.08], [-4.36, 2.52, 22.08], [-4.36, 0.84, 23.42], [-5.81, 3.36, 23.42], [-4.36, 4.19, 24.71], [-5.81, 1.68, 24.71], [-4.36, 0.84, 26.0], [-5.81, 3.36, 26.0], [-5.81, 0.0, 27.35], [-4.36, 2.52, 27.34], [-4.36, 4.19, 28.69], [-5.81, 1.68, 28.69], [-4.34, 0.83, 29.98], [-5.8, 3.36, 29.99], [-4.38, 4.18, 31.31], [-5.77, 1.63, 31.28], [-3.28, 2.91, 32.72], [-2.9, 0.04, 6.51], [-1.45, 4.21, 7.69], [-2.9, 1.66, 7.75], [-1.45, 0.85, 8.99], [-2.91, 3.34, 8.93], [-1.45, 4.18, 10.23], [-2.91, 1.69, 10.27], [-2.9, 5.03, 11.57], [-1.45, 2.52, 11.57], [-1.45, 0.84, 12.91], [-2.91, 3.36, 12.91], [-1.45, 4.19, 14.2], [-2.91, 1.68, 14.2], [-1.45, 0.84, 15.5], [-2.91, 3.36, 15.5], [-2.91, 0.0, 16.83], [-1.45, 2.52, 16.83], [-1.45, 4.19, 18.16], [-2.91, 1.68, 18.16], [-1.45, 0.84, 19.46], [-2.91, 3.36, 19.46], [-1.45, 4.19, 20.75], [-2.91, 1.68, 20.75], [-2.91, 0.0, 22.08], [-1.45, 2.52, 22.08], [-1.45, 0.84, 23.42], [-2.91, 3.36, 23.42], [-1.45, 4.19, 24.71], [-2.91, 1.68, 24.71], [-1.45, 0.84, 26.0], [-2.91, 3.36, 26.0], [-2.91, 5.03, 27.33], [-1.45, 2.51, 27.32], [-1.46, 4.18, 28.65], [-2.92, 1.67, 28.64], [-1.45, 0.84, 29.89], [-2.9, 3.33, 29.96], [-1.43, 4.13, 31.22], [-2.87, 1.62, 31.16], [-1.22, 0.65, 32.42], [-11.62, 0.04, 6.51], [-10.17, 4.21, 7.69], [-11.62, 1.66, 7.75], [-10.17, 0.85, 8.99], [-11.62, 3.34, 8.93], [-10.17, 4.18, 10.23], [-11.62, 1.69, 10.27], [-11.62, 5.03, 11.57], [-10.17, 2.52, 11.57], [-10.17, 0.84, 12.91], [0.0, 3.36, 12.91], [-10.17, 4.19, 14.2], [0.0, 1.68, 14.2], [-10.17, 0.84, 15.5], [0.0, 3.36, 15.5], [0.0, 0.0, 16.83], [-10.17, 2.52, 16.83], [-10.17, 4.19, 18.16], [0.0, 1.68, 18.16], [-10.17, 0.84, 19.46], [0.0, 3.36, 19.46], [-10.17, 4.19, 20.75], [0.0, 1.68, 20.75], [0.0, 0.0, 22.08], [-10.17, 2.52, 22.08], [-10.17, 0.84, 23.42], [0.0, 3.36, 23.42], [-10.17, 4.19, 24.71], [0.0, 1.68, 24.71], [-10.17, 0.84, 26.0], [0.0, 3.36, 26.0], [-11.62, 0.0, 27.33], [-10.16, 2.52, 27.34], [-10.16, 4.21, 28.69], [-11.61, 1.68, 28.65], [-10.17, 0.86, 29.98], [-0.0, 3.36, 29.94], [-10.25, 4.19, 31.31], [-11.61, 1.72, 31.22], [-9.0, 0.31, 32.66], [-4.23, 4.45, 51.11], [-5.59, 3.31, 50.29], [-11.47, 0.18, 50.45], [-9.9, 4.22, 51.09], [-1.48, 4.01, 50.37], [-1.58, 1.43, 50.18], [-7.25, 4.41, 50.18], [-7.27, 1.93, 50.08], [-10.7, 1.93, 49.78], [-8.93, 3.07, 49.77], [-3.12, 0.21, 49.65], [-4.4, 1.91, 49.45], [-11.27, 4.45, 48.65], [-1.01, 2.75, 48.76], [-7.03, 0.52, 48.49], [-5.11, 4.38, 48.62], [-8.68, 4.21, 48.09], [-8.71, 1.67, 47.86], [-2.54, 4.03, 47.97], [-2.58, 1.52, 47.76], [-6.21, 2.15, 47.45], [-4.25, 2.75, 47.44], [-10.26, 0.39, 47.12], [-11.48, 2.07, 47.16], [-6.8, 4.68, 46.45], [-7.94, 2.92, 46.37], [-2.3, 0.3, 46.1], [-0.39, 4.63, 46.1], [-4.07, 4.1, 45.8], [-4.16, 1.58, 45.63], [-9.55, 4.09, 45.63], [-9.64, 1.58, 45.46], [-1.69, 2.13, 45.17], [-11.38, 2.83, 45.17], [-5.7, 0.33, 44.87], [-6.88, 2.1, 44.86], [-2.26, 4.63, 44.1], [-3.43, 2.84, 44.09], [-9.37, 0.31, 43.79], [-7.45, 4.63, 43.79], [-11.12, 4.1, 43.5], [-11.21, 1.58, 43.33], [-4.98, 4.09, 43.33], [-5.07, 1.58, 43.16], [-8.74, 2.13, 42.87], [-6.81, 2.83, 42.87], [-1.13, 0.33, 42.57], [-2.31, 2.1, 42.56], [-9.31, 4.63, 41.8], [-10.48, 2.84, 41.79], [-4.8, 0.31, 41.5], [-2.88, 4.63, 41.5], [-6.55, 4.1, 41.2], [-6.64, 1.58, 41.03], [-0.41, 4.09, 41.03], [-0.5, 1.58, 40.87], [-4.17, 2.13, 40.57], [-2.23, 2.83, 40.57], [-8.18, 0.33, 40.27], [-9.36, 2.1, 40.26], [-4.74, 4.63, 39.51], [-5.91, 2.84, 39.49], [-0.23, 0.31, 39.2], [-9.93, 4.63, 39.2], [-1.98, 4.1, 38.9], [-2.06, 1.58, 38.74], [-7.46, 4.09, 38.74], [-7.65, 1.59, 38.56], [-11.23, 2.05, 38.3], [-9.37, 2.87, 38.22], [-3.68, 0.43, 37.97], [-4.98, 2.01, 37.97], [-11.49, 4.31, 37.1], [-1.37, 2.89, 37.21], [-7.24, 0.34, 37.03], [-5.37, 4.61, 36.73], [-8.65, 3.99, 36.48], [-9.24, 1.46, 36.41], [-2.61, 4.47, 36.49], [-3.22, 1.96, 36.29], [-6.69, 1.99, 35.98], [-4.97, 2.97, 35.52], [-10.76, 0.29, 35.47], [-0.69, 1.54, 35.88], [-6.52, 3.68, 34.06], [-8.41, 2.59, 34.88], [-2.53, 0.72, 34.87], [-0.68, 4.64, 34.08], [-3.87, 4.24, 34.12], [-4.41, 1.62, 33.96], [-9.7, 4.06, 34.08], [-10.2, 1.64, 33.91], [-1.64, 2.11, 33.58], [-11.34, 3.11, 32.9], [-5.54, 0.14, 32.88], [-7.49, 1.18, 33.65]], "largest_force_eV_per_A": 0.028}, "notes_on_the_results": {"warnings": ["Alone, the slab of MgMoN₂ has states deep in its gap, as a face that isn't fully reconstructed does. Its bare levels, the dipole and the work may therefore be far from a real surface's, and so may the line-up where the crystals hardly bond.", "The joined cell has next to no gap in r²SCAN, so the offsets depend on how the states there are filled.", "The joined cell has rearranged, moving an atom of Mg in MgMoN₂ by 2.5 Å and an atom of O in HfO₂ by 1.4 Å, and another search could end elsewhere."]}, "run_times": ["structure search with the learned potential PET-MAD and D3 (256 atoms): 916 s on 16 vCPUs (AMD EPYC).", "r²SCAN+rVV10 potentials and edges of a bulk crystal in our DFT code, 2 runs (8 to 12 atoms): 4 to 10 s each on 16 vCPUs (AMD EPYC, Intel Xeon).", "HSE06 band edges of a bulk crystal in our DFT code, 2 runs (8 to 12 atoms): 5 to 11 s each on 16 vCPUs (AMD EPYC).", "r²SCAN+rVV10 relaxation of a slab in our DFT code, 3 runs (96 to 256 atoms): 229 to 3,100 s each on 16 vCPUs (Intel Xeon).", "r²SCAN+rVV10 single point of a slab in our DFT code, 3 runs (96 to 256 atoms): 49 to 481 s each on 16 vCPUs (AMD EPYC, Intel Xeon)."]}